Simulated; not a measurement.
{"formula": "BiPaO4", "space_group": "I4_1/amd", "property": "effective masses", "method": {"name": "r²SCAN without spin–orbit coupling or phonons, as the bare bands' conductivity masses, averaged over each edge's carriers at 300 K", "program": "The DFT code and BoltzTraP2 26.3.1"}, "notes": ["A carrier's mass is the harmonic mean over directions.", "The distance to the next band is the least at one k-point, among the states within 0.1 eV of the edge.", "In reality an actinide's 5f bands are much changed by spin–orbit coupling and by correlation, which are left out, so the figures for any edge that is made of them are only a rough guide.", "Coordinates of k are in the reciprocal axes of the conventional cell.", "The remaining notes are on the crystal's structure and ground state.", "Few compounds of Pa have been made, so a missing competing phase is likelier than usual.", "Where empty 5f levels set the gap, that in r²SCAN can be far narrower than a hybrid functional's, and we haven't tested it against measurement.", "With spin–orbit coupling a gap in r²SCAN is usually too narrow, so it needn't be nearer the real one than the gap without."], "caution": "Some of these results are doubtful; see the notes after them.", "values": {"electron_mass_mₑ": 4.2, "electron_masses_by_direction_mₑ": {"in the ab plane": 3.9, "along c": 4.7}, "electron_density_of_states_mass_mₑ": 10, "effective_density_of_conduction_states_at_300_K_per_cm3": 8e+20, "conduction_bottom_at": "zone-boundary point k = (0.5, 0, 0.5)", "distance_to_the_next_conduction_band_eV": 0.0, "hole_mass_mₑ": 0.98, "hole_masses_by_direction_mₑ": {"in the ab plane": 0.67, "along c": 10}, "hole_density_of_states_mass_mₑ": 3.4, "effective_density_of_valence_states_at_300_K_per_cm3": 1.6e+20, "valence_top_at": "zone-boundary point k = (0.5, 0.5, 0.5)", "distance_to_the_next_valence_band_eV": 0.0}, "structure": {"origin_choice": 2, "cell": {"a": 5.496, "c": 10.854}, "sites": [["Bi", "4a", 0, 0.75, 0.125], ["Pa", "4b", 0, 0.25, 0.375], ["O", "16f", 0.2696, 0, 0]], "relaxed_in": "r²SCAN", "starting_structure": "a guess, made by putting other elements into another crystal's structure, and relaxing or resizing it with learned potentials"}, "ground_state": {"method": "r²SCAN", "program": "dft", "energy_above_hull_meV_per_atom": 17, "magnetic_order": "none"}, "notes_on_the_results": {"notes": ["Two bands meet at the valence top, to within 5 meV.", "The remaining notes are on the crystal's structure and ground state.", "The crystal lies 17 meV per atom above another structure of this formula, one from our own calculations in space group R-3m."], "on_the_method": {"known_error": "We have no test on bands as narrow as its electrons', whose masses depend strongly on the functional, and whose real carriers often hop as small polarons."}}, "run_times": {"this_property": ["r²SCAN single point with band energies, 3 runs (12 atoms, 75 k-points): from 8 s (bands at 1 k-point) to 16 s (bands at 46 k-points) on 4 vCPUs (Intel Xeon), summing to 36 s.", "r²SCAN single point with band energies, 4 runs (12 atoms, 75 k-points): from 7 s (bands at 192 k-points) to 16 s (bands at 320 k-points) on 16 vCPUs, summing to 49 s.", "BoltzTraP2, band interpolation and Boltzmann transport (12 atoms, 10 bands, 470 irreducible k-points): 23 s on 4 vCPUs (Intel Xeon).", "Together these used 17 vCPU-minutes."]}}